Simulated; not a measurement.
{"series": "Interstitials diffusing along the Σ3 (111)[1-10] symmetric tilt boundary of RhAl (CsCl type)", "what_changes": "the moving element", "about": "These values are gathered from the members' own records, and the series may have further members that aren't given here. A pair of members is compared in the methods that have both. The methods disagree on it if two put it in opposite orders, each by more than any stated margin, and it's otherwise too close to tell if one is within that margin. Signs are counted likewise. A percentage is null where the mean size is within the margin. Agreement between methods doesn't show that they're right.", "quantities": [{"quantity": "migration barrier in the easiest direction, in eV", "methods_and_checks": ["r²SCAN forms and saddles in the DFT code, from a learned potential's search, with the other methods as single points on those structures, scaled to their own lattices. They're at 0 K, with one defect in a small periodic cell. Each migration barrier counts from the lowest state in its own cell, so a boundary that binds the mover can have a higher one than the crystal and still carry more. A migration barrier leaves out the cost of forming the defect. Antisites weren't sought beside a guest, while one of the host's own defects stands for any small group that was found with that atom less or more. Too few measurements could be compared to pass or fail our migration barriers in conducting compounds. The mean error of r²SCAN was 1.56 eV for 3 loosely measured activation energies of guests in films of TiN (205% of their size, with all of ours too high). Such measurements disagree widely, and a film may have open gaps between its grains."], "members": [{"member": "H as an interstitial", "r²SCAN": 0.66, "PBEsol": 0.81, "RPBE": 0.62}, {"member": "B as an interstitial", "r²SCAN": 1.53, "PBEsol": 1.63, "RPBE": 1.4}, {"member": "C as an interstitial", "r²SCAN": 0.9, "PBEsol": 0.77, "RPBE": 0.78}, {"member": "N as an interstitial", "r²SCAN": 0.54, "PBEsol": 0.51, "RPBE": 0.38}, {"member": "O as an interstitial", "r²SCAN": 0.41, "PBEsol": 0.26, "RPBE": 0.38}, {"member": "F as an interstitial", "r²SCAN": 1.07, "PBEsol": 0.9, "RPBE": 0.95}, {"member": "the Al interstitial", "note": "For the Al interstitial, at the boundary: at its highest point in either direction the two sides have sheared by 0.6 Å, which one defect couldn't do to a wide boundary, so that barrier may depend on the cell's width.", "r²SCAN": 1.23, "PBEsol": 1.11, "RPBE": 0.97}, {"member": "the Rh interstitial", "note": "At the boundary its lowest form is Rh on Al and what that has displaced, which in r²SCAN is 0.71 eV under the lowest listed one with no antisite. For the Rh interstitial, at the boundary: its lowest form has an atom on another element's site, and might come apart.", "r²SCAN": 1.06, "PBEsol": 0.97, "RPBE": 0.92}], "agreement": {"margin": 0.05, "all methods": {"on_each_member's_sign": {"agree": 8, "disagree": 0}, "on_each_pair's_order": {"agree": 23, "disagree": 0, "too_close_to_tell": 5}}, "PBEsol against r²SCAN": {"on_each_member's_sign": {"agree": 8, "disagree": 0}, "on_each_pair's_order": {"agree": 26, "disagree": 0, "too_close_to_tell": 2}, "mean_difference": -0.055, "mean_absolute_difference_as_percent_of_the_mean_size": 12.7, "mean_absolute_difference_in_changes_between_members_as_percent_of_their_mean_size": 30.1}, "RPBE against r²SCAN": {"on_each_member's_sign": {"agree": 8, "disagree": 0}, "on_each_pair's_order": {"agree": 24, "disagree": 0, "too_close_to_tell": 4}, "mean_difference": -0.125, "mean_absolute_difference_as_percent_of_the_mean_size": 13.5, "mean_absolute_difference_in_changes_between_members_as_percent_of_their_mean_size": 18.0}}}, {"quantity": "segregation energy of the lowest state, in eV (negative where it's bound)", "methods_and_checks": [{"for": ["H as an interstitial", "C as an interstitial", "N as an interstitial"], "about": "r²SCAN forms and saddles in the DFT code, from a learned potential's search, with the other methods as single points on those structures, scaled to their own lattices. They're at 0 K, with one defect in a small periodic cell. Each migration barrier counts from the lowest state in its own cell, so a boundary that binds the mover can have a higher one than the crystal and still carry more. A migration barrier leaves out the cost of forming the defect. Antisites weren't sought beside a guest, while one of the host's own defects stands for any small group that was found with that atom less or more. Too few measurements could be compared to pass or fail our migration barriers in conducting compounds. The mean error of r²SCAN was 1.56 eV for 3 loosely measured activation energies of guests in films of TiN (205% of their size, with all of ours too high). Such measurements disagree widely, and a film may have open gaps between its grains."}, {"for": ["B as an interstitial", "O as an interstitial", "F as an interstitial", "the Al interstitial", "the Rh interstitial"], "about": "r²SCAN forms and saddles in the DFT code, from a learned potential's search, with the other methods as single points on those structures, scaled to their own lattices. They're at 0 K, with one defect in a small periodic cell. Each migration barrier counts from the lowest state in its own cell, so a boundary that binds the mover can have a higher one than the crystal and still carry more. A migration barrier leaves out the cost of forming the defect. Antisites weren't sought beside a guest, while one of the host's own defects stands for any small group that was found with that atom less or more. Too few measurements could be compared to pass or fail our migration barriers in conducting compounds. The mean error of r²SCAN was 1.56 eV for 3 loosely measured activation energies of guests in films of TiN (205% of their size, with all of ours too high). Such measurements disagree widely, and a film may have open gaps between its grains. The perfect crystal's energy, from which a segregation energy counts, is corrected to a cell of 432 sites, by r²SCAN's change there, in every method. "}], "members": [{"member": "H as an interstitial", "r²SCAN": -0.94, "PBEsol": -0.99, "RPBE": -0.84}, {"member": "B as an interstitial", "r²SCAN": -3.25, "PBEsol": -3.32, "RPBE": -2.89}, {"member": "C as an interstitial", "r²SCAN": -2.16, "PBEsol": -2.14, "RPBE": -1.9}, {"member": "N as an interstitial", "r²SCAN": -1.29, "PBEsol": -1.27, "RPBE": -1.07}, {"member": "O as an interstitial", "r²SCAN": -1.14, "PBEsol": -1.06, "RPBE": -1.01}, {"member": "F as an interstitial", "r²SCAN": -1.99, "PBEsol": -1.92, "RPBE": -1.86}, {"member": "the Al interstitial", "note": "For the Al interstitial, at the boundary: at its highest point in either direction the two sides have sheared by 0.6 Å, which one defect couldn't do to a wide boundary, so that barrier may depend on the cell's width.", "r²SCAN": -6.44, "PBEsol": -6.32, "RPBE": -5.76}, {"member": "the Rh interstitial", "note": "At the boundary its lowest form is Rh on Al and what that has displaced, which in r²SCAN is 0.71 eV under the lowest listed one with no antisite. For the Rh interstitial, at the boundary: its lowest form has an atom on another element's site, and might come apart.", "r²SCAN": -5.3, "PBEsol": -5.23, "RPBE": -4.75}], "agreement": {"margin": 0.05, "all methods": {"on_each_member's_sign": {"agree": 8, "disagree": 0}, "on_each_pair's_order": {"agree": 27, "disagree": 0, "too_close_to_tell": 1}}, "PBEsol against r²SCAN": {"on_each_member's_sign": {"agree": 8, "disagree": 0}, "on_each_pair's_order": {"agree": 28, "disagree": 0}, "mean_difference": 0.0325, "mean_absolute_difference_as_percent_of_the_mean_size": 2.2, "mean_absolute_difference_in_changes_between_members_as_percent_of_their_mean_size": 3.3}, "RPBE against r²SCAN": {"on_each_member's_sign": {"agree": 8, "disagree": 0}, "on_each_pair's_order": {"agree": 27, "disagree": 0, "too_close_to_tell": 1}, "mean_difference": 0.304, "mean_absolute_difference_as_percent_of_the_mean_size": 10.8, "mean_absolute_difference_in_changes_between_members_as_percent_of_their_mean_size": 10.5}}}, {"quantity": "migration barrier in the easiest direction less the perfect crystal's, in eV", "methods_and_checks": ["r²SCAN forms and saddles in the DFT code, from a learned potential's search, with the other methods as single points on those structures, scaled to their own lattices. They're at 0 K, with one defect in a small periodic cell. Each migration barrier counts from the lowest state in its own cell, so a boundary that binds the mover can have a higher one than the crystal and still carry more. A migration barrier leaves out the cost of forming the defect. Antisites weren't sought beside a guest, while one of the host's own defects stands for any small group that was found with that atom less or more. Too few measurements could be compared to pass or fail our migration barriers in conducting compounds. The mean error of r²SCAN was 1.56 eV for 3 loosely measured activation energies of guests in films of TiN (205% of their size, with all of ours too high). Such measurements disagree widely, and a film may have open gaps between its grains."], "members": [{"member": "H as an interstitial", "r²SCAN": 0.31, "PBEsol": 0.46, "RPBE": 0.28}, {"member": "B as an interstitial", "r²SCAN": 0.88, "PBEsol": 1.07, "RPBE": 0.81}, {"member": "C as an interstitial", "r²SCAN": 0.33, "PBEsol": 0.24, "RPBE": 0.31}, {"member": "N as an interstitial", "r²SCAN": 0.31, "PBEsol": 0.39, "RPBE": 0.23}, {"member": "O as an interstitial", "r²SCAN": -0.04, "PBEsol": 0.01, "RPBE": 0.01}, {"member": "F as an interstitial", "r²SCAN": 0.41, "PBEsol": 0.4, "RPBE": 0.41}, {"member": "the Al interstitial", "note": "For the Al interstitial, at the boundary: at its highest point in either direction the two sides have sheared by 0.6 Å, which one defect couldn't do to a wide boundary, so that barrier may depend on the cell's width.", "r²SCAN": 1.04, "PBEsol": 0.92, "RPBE": 0.79}, {"member": "the Rh interstitial", "note": "At the boundary its lowest form is Rh on Al and what that has displaced, which in r²SCAN is 0.71 eV under the lowest listed one with no antisite. For the Rh interstitial, at the boundary: its lowest form has an atom on another element's site, and might come apart.", "r²SCAN": 0.51, "PBEsol": 0.44, "RPBE": 0.44}], "agreement": {"margin": 0.05, "all methods": {"on_each_member's_sign": {"agree": 7, "disagree": 0, "too_close_to_tell": 1}, "on_each_pair's_order": {"agree": 19, "disagree": 3, "too_close_to_tell": 6}}, "PBEsol against r²SCAN": {"on_each_member's_sign": {"agree": 7, "disagree": 0, "too_close_to_tell": 1}, "on_each_pair's_order": {"agree": 19, "disagree": 2, "too_close_to_tell": 7}, "mean_difference": 0.0225, "mean_absolute_difference_as_percent_of_the_mean_size": 19.8, "mean_absolute_difference_in_changes_between_members_as_percent_of_their_mean_size": 35.0}, "RPBE against r²SCAN": {"on_each_member's_sign": {"agree": 7, "disagree": 0, "too_close_to_tell": 1}, "on_each_pair's_order": {"agree": 23, "disagree": 0, "too_close_to_tell": 5}, "mean_difference": -0.0587, "mean_absolute_difference_as_percent_of_the_mean_size": 14.9, "mean_absolute_difference_in_changes_between_members_as_percent_of_their_mean_size": 24.3}}}, {"quantity": "activation energy of that mover's dilute flux in the easiest direction less the perfect crystal's, in eV (with the segregation energy counted)", "methods_and_checks": [{"for": ["H as an interstitial", "C as an interstitial", "N as an interstitial"], "about": "r²SCAN forms and saddles in the DFT code, from a learned potential's search, with the other methods as single points on those structures, scaled to their own lattices. They're at 0 K, with one defect in a small periodic cell. Each migration barrier counts from the lowest state in its own cell, so a boundary that binds the mover can have a higher one than the crystal and still carry more. A migration barrier leaves out the cost of forming the defect. Antisites weren't sought beside a guest, while one of the host's own defects stands for any small group that was found with that atom less or more. Too few measurements could be compared to pass or fail our migration barriers in conducting compounds. The mean error of r²SCAN was 1.56 eV for 3 loosely measured activation energies of guests in films of TiN (205% of their size, with all of ours too high). Such measurements disagree widely, and a film may have open gaps between its grains."}, {"for": ["B as an interstitial", "O as an interstitial", "F as an interstitial", "the Al interstitial", "the Rh interstitial"], "about": "r²SCAN forms and saddles in the DFT code, from a learned potential's search, with the other methods as single points on those structures, scaled to their own lattices. They're at 0 K, with one defect in a small periodic cell. Each migration barrier counts from the lowest state in its own cell, so a boundary that binds the mover can have a higher one than the crystal and still carry more. A migration barrier leaves out the cost of forming the defect. Antisites weren't sought beside a guest, while one of the host's own defects stands for any small group that was found with that atom less or more. Too few measurements could be compared to pass or fail our migration barriers in conducting compounds. The mean error of r²SCAN was 1.56 eV for 3 loosely measured activation energies of guests in films of TiN (205% of their size, with all of ours too high). Such measurements disagree widely, and a film may have open gaps between its grains. The perfect crystal's energy, from which a segregation energy counts, is corrected to a cell of 432 sites, by r²SCAN's change there, in every method. "}], "members": [{"member": "H as an interstitial", "r²SCAN": -0.62, "PBEsol": -0.53, "RPBE": -0.56}, {"member": "B as an interstitial", "r²SCAN": -2.36, "PBEsol": -2.25, "RPBE": -2.08}, {"member": "C as an interstitial", "r²SCAN": -1.82, "PBEsol": -1.9, "RPBE": -1.58}, {"member": "N as an interstitial", "r²SCAN": -0.98, "PBEsol": -0.88, "RPBE": -0.84}, {"member": "O as an interstitial", "r²SCAN": -1.17, "PBEsol": -1.06, "RPBE": -1.0}, {"member": "F as an interstitial", "r²SCAN": -1.58, "PBEsol": -1.52, "RPBE": -1.45}, {"member": "the Al interstitial", "note": "For the Al interstitial, at the boundary: at its highest point in either direction the two sides have sheared by 0.6 Å, which one defect couldn't do to a wide boundary, so that barrier may depend on the cell's width.", "r²SCAN": -5.4, "PBEsol": -5.4, "RPBE": -4.97}, {"member": "the Rh interstitial", "note": "At the boundary its lowest form is Rh on Al and what that has displaced, which in r²SCAN is 0.71 eV under the lowest listed one with no antisite. For the Rh interstitial, at the boundary: its lowest form has an atom on another element's site, and might come apart.", "r²SCAN": -4.79, "PBEsol": -4.79, "RPBE": -4.31}], "agreement": {"margin": 0.05, "all methods": {"on_each_member's_sign": {"agree": 8, "disagree": 0}, "on_each_pair's_order": {"agree": 28, "disagree": 0}}, "PBEsol against r²SCAN": {"on_each_member's_sign": {"agree": 8, "disagree": 0}, "on_each_pair's_order": {"agree": 28, "disagree": 0}, "mean_difference": 0.0487, "mean_absolute_difference_as_percent_of_the_mean_size": 2.9, "mean_absolute_difference_in_changes_between_members_as_percent_of_their_mean_size": 3.9}, "RPBE against r²SCAN": {"on_each_member's_sign": {"agree": 8, "disagree": 0}, "on_each_pair's_order": {"agree": 28, "disagree": 0}, "mean_difference": 0.241, "mean_absolute_difference_as_percent_of_the_mean_size": 10.3, "mean_absolute_difference_in_changes_between_members_as_percent_of_their_mean_size": 8.8}}}]}